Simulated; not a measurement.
{"series": "On bare MgO(100), a reagent converts the oxide: one Mg atom leaves with Cl ligands, and the rest of the reagent stays", "what_changes": "the reagent", "about": "These values are gathered from the members' own records, and the series may have further members that aren't given here. A pair of members is compared in the methods that have both. The methods disagree on it if two put it in opposite orders, each by more than any stated margin, and it's otherwise too close to tell if one is within that margin. Signs are counted likewise. A percentage is null where the mean size is within the margin. Agreement between methods doesn't show that they're right.", "quantities": [{"quantity": "the energy of the conversion, in eV", "methods_and_checks": ["A model of a step in thermal atomic layer etching. Materials and reagents are varied systematically, so this pair needn't be a known or workable etch. Each value is the energy of its equation's right side less the left, so a large positive one is a very unfavourable step. What isn't in square brackets is a gas. Each gas is the one written molecule, though some would condense or form dimers, as those of Al and Ga do strongly. A conversion counts from the free reagent and the bare surface, so it includes the binding of all that stays. The merely adsorbed reagent may lie far lower, so a negative value doesn't show that the oxide is etched. Plane-wave PAW DFT, with no zero-point terms. Learned potentials proposed the structures, r²SCAN+rVV10 converged them, and any other method is a single point on those. RPBE has no dispersion term, so can put a state that dispersion binds, as it does a large adsorbed molecule, far too high. This sort of step hasn't been checked against measurements on surfaces. With two or more ligands on the atom, one search alone can miss a far lower form. "], "members": [{"member": "AlCl₃", "note": "[surface] + AlCl₃ → [converted surface, 1 Cl] + MgCl₂.", "r²SCAN+rVV10": -0.61, "HSE06-D3(BJ)": -0.68, "rev-vdW-DF2": -0.59, "RPBE": -0.44, "ωB97M-V": -0.74}, {"member": "BCl₃", "note": "[surface] + BCl₃ → [converted surface, 1 Cl] + MgCl₂.", "r²SCAN+rVV10": 0.81, "HSE06-D3(BJ)": 0.86, "rev-vdW-DF2": 0.8, "RPBE": 0.75, "ωB97M-V": 0.64}, {"member": "GaCl₃", "note": "[surface] + GaCl₃ → [converted surface, 1 Cl] + MgCl₂.", "r²SCAN+rVV10": 0.36, "HSE06-D3(BJ)": 0.41, "rev-vdW-DF2": 0.47, "RPBE": 0.65, "ωB97M-V": 0.34}, {"member": "GeCl₄", "note": "[surface] + GeCl₄ → [converted surface, 2 Cl] + MgCl₂.", "r²SCAN+rVV10": 0.49, "HSE06-D3(BJ)": 0.41, "rev-vdW-DF2": 0.6, "RPBE": 0.86, "ωB97M-V": 0.44}, {"member": "HfCl₄", "note": "[surface] + HfCl₄ → [converted surface, 2 Cl] + MgCl₂.", "r²SCAN+rVV10": -1.12, "HSE06-D3(BJ)": -1.35, "rev-vdW-DF2": -0.91, "RPBE": -0.3, "ωB97M-V": -1.36}, {"member": "NbCl₅", "note": "[surface] + NbCl₅ → [converted surface, 3 Cl] + MgCl₂.", "r²SCAN+rVV10": -1.42, "HSE06-D3(BJ)": -1.83, "rev-vdW-DF2": -1.2, "RPBE": -0.73, "ωB97M-V": -1.81}, {"member": "SiCl₄", "note": "[surface] + SiCl₄ → [converted surface, 2 Cl] + MgCl₂.", "r²SCAN+rVV10": -0.3, "HSE06-D3(BJ)": -0.49, "rev-vdW-DF2": -0.25, "RPBE": -0.05, "ωB97M-V": -0.52}, {"member": "SnCl₄", "note": "[surface] + SnCl₄ → [converted surface, 2 Cl] + MgCl₂.", "r²SCAN+rVV10": 0.03, "HSE06-D3(BJ)": -0.06, "rev-vdW-DF2": 0.32, "RPBE": 0.7, "ωB97M-V": 0.04}, {"member": "TaCl₅", "note": "[surface] + TaCl₅ → [converted surface, 3 Cl] + MgCl₂.", "r²SCAN+rVV10": -1.65, "HSE06-D3(BJ)": -2.01, "rev-vdW-DF2": -1.38, "RPBE": -0.9, "ωB97M-V": -1.97}, {"member": "TiCl₄", "note": "[surface] + TiCl₄ → [converted surface, 2 Cl] + MgCl₂.", "r²SCAN+rVV10": -0.56, "HSE06-D3(BJ)": -0.88, "rev-vdW-DF2": -0.4, "RPBE": -0.08, "ωB97M-V": -0.77}, {"member": "WCl₆", "note": "[surface] + WCl₆ → [converted surface, 4 Cl] + MgCl₂.", "r²SCAN+rVV10": -2.09, "HSE06-D3(BJ)": -2.49, "rev-vdW-DF2": -1.71, "RPBE": -1.19, "ωB97M-V": -2.57}, {"member": "ZrCl₄", "note": "[surface] + ZrCl₄ → [converted surface, 2 Cl] + MgCl₂.", "r²SCAN+rVV10": -1.1, "HSE06-D3(BJ)": -1.39, "rev-vdW-DF2": -0.92, "RPBE": -0.3, "ωB97M-V": -1.36}], "agreement": {"margin": 0.03, "all methods but RPBE": {"on_each_member's_sign": {"agree": 11, "disagree": 1}, "on_each_pair's_order": {"agree": 63, "disagree": 1, "too_close_to_tell": 2}}, "all methods": {"on_each_member's_sign": {"agree": 11, "disagree": 1}, "on_each_pair's_order": {"agree": 58, "disagree": 5, "too_close_to_tell": 3}}, "HSE06-D3(BJ) against r²SCAN+rVV10": {"on_each_member's_sign": {"agree": 11, "disagree": 0, "too_close_to_tell": 1}, "on_each_pair's_order": {"agree": 63, "disagree": 1, "too_close_to_tell": 2}, "mean_difference": -0.195, "mean_absolute_difference_as_percent_of_the_mean_size": 24.1, "mean_absolute_difference_in_changes_between_members_as_percent_of_their_mean_size": 18.1}, "rev-vdW-DF2 against r²SCAN+rVV10": {"on_each_member's_sign": {"agree": 11, "disagree": 0, "too_close_to_tell": 1}, "on_each_pair's_order": {"agree": 65, "disagree": 0, "too_close_to_tell": 1}, "mean_difference": 0.166, "mean_absolute_difference_as_percent_of_the_mean_size": 19.1, "mean_absolute_difference_in_changes_between_members_as_percent_of_their_mean_size": 12.7}, "ωB97M-V against r²SCAN+rVV10": {"on_each_member's_sign": {"agree": 11, "disagree": 0, "too_close_to_tell": 1}, "on_each_pair's_order": {"agree": 64, "disagree": 0, "too_close_to_tell": 2}, "mean_difference": -0.207, "mean_absolute_difference_as_percent_of_the_mean_size": 23.7, "mean_absolute_difference_in_changes_between_members_as_percent_of_their_mean_size": 16.0}, "RPBE against r²SCAN+rVV10": {"on_each_member's_sign": {"agree": 11, "disagree": 0, "too_close_to_tell": 1}, "on_each_pair's_order": {"agree": 60, "disagree": 4, "too_close_to_tell": 2}, "mean_difference": 0.511, "mean_absolute_difference_as_percent_of_the_mean_size": 59.3, "mean_absolute_difference_in_changes_between_members_as_percent_of_their_mean_size": 33.0}}}]}